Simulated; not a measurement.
{"formula": "SrGeV2O8", "space_group": "C2/c", "property": "Bader charges", "method": {"name": "r²SCAN, with Bader's analysis of the density", "program": "our DFT code", "known_error": "In our tests on over 100 crystals, our DFT code's and VASP's mean charges of an element differed by 0.01 e in the median, and by about 0.3 e at most, in perchlorates, where our DFT code's match a calculation with all the electrons."}, "notes": ["Sites are numbered by element in the order of the structure's list, and are given only where an element's atoms differ by 0.05 e or more.", "A Bader charge is not an oxidation state: in a salt it's usually smaller, and in an alloy it also counts how the atoms share the space.", "Our own script averages the atoms' charges, and gives any maximum of the density on a bond between two like atoms of a non-metal or metalloid to those atoms.", "The remaining notes are on the crystal's structure and ground state.", "In our tests on thirteen oxides of pentavalent V, the gap in r²SCAN was from 13% narrower than the measured one to 30% wider, and more often wider."], "values": {"mean_charges_e": {"Sr": 1.7, "Ge": 2.62, "V": 2.28, "O": -1.11}, "charges_of_unlike_sites_e": {"O1": -1.02, "O2": -1.19, "O3": -1.18, "O4": -1.06}, "mean_basin_volumes_Å3": {"Sr": 17.5, "Ge": 5.9, "V": 7.5, "O": 15.7}}, "structure": {"cell": {"a": 16.304, "b": 5.492, "c": 8.427, "beta": 119.12}, "sites": [["Sr", "4e", 0, 0.669, 0.25], ["Ge", "4c", 0.25, 0.25, 0], ["V", "8f", 0.1469, 0.2305, 0.2655], ["O", "8f", 0.0405, 0.28, 0.0954], ["O", "8f", 0.1444, 0.0536, 0.8613], ["O", "8f", 0.1686, 0.4755, 0.414], ["O", "8f", 0.2274, 0.225, 0.1954]], "relaxed_in": "r²SCAN", "starting_structure": "a guess, made by putting other elements into another crystal's structure, and relaxing or resizing it with learned potentials"}, "ground_state": {"method": "r²SCAN", "program": "our DFT code", "energy_above_hull_meV_per_atom": 0, "magnetic_order": "none"}, "run_times": {"this_property": ["Our DFT code, r²SCAN single point with Bader charges (24 atoms, 120 k-points): 14 s on 16 vCPUs (AMD EPYC)."]}}